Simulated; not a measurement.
{"formula": "Sr6Sc2Al4O15", "space_group": "C2", "property": "effective masses", "method": {"name": "r²SCAN without spin–orbit coupling or phonons, as the bare bands' conductivity masses, averaged over each edge's carriers at 300 K", "program": "The DFT code and BoltzTraP2 26.3.1", "known_error": "We have no test on bands as narrow as its holes', whose masses depend strongly on the functional, and whose real carriers often hop as small polarons, while in our tests the electrons' masses of 12 semiconductors were 8% off HSE06's."}, "notes": ["A carrier's mass is the harmonic mean over directions.", "The distance to the next band is the least at one k-point, among the states within 0.1 eV of the edge.", "Coordinates of k are in the reciprocal axes of the conventional cell.", "The remaining notes are on the crystal's structure and ground state.", "The gap in r²SCAN is typically 20 to 30% too narrow, by our tests."], "values": {"electron_mass_mₑ": 0.56, "electron_masses_by_direction_mₑ": {"at 7° from the normal to the ab plane": 0.54, "along b": 0.56, "at 7° from a": 0.59}, "electron_density_of_states_mass_mₑ": 0.54, "effective_density_of_conduction_states_at_300_K_per_cm3": 1e+19, "conduction_bottom_at": "Γ", "distance_to_the_next_conduction_band_eV": 0.51, "hole_mass_mₑ": 7.2, "hole_masses_by_direction_mₑ": {"at 17° from the normal to the bc plane": 6.2, "along b": 6.5, "at 17° from c": 9.6}, "hole_density_of_states_mass_mₑ": 11, "effective_density_of_valence_states_at_300_K_per_cm3": 8.7e+20, "valence_top_at": "zone-boundary point k = (0, 0, 0.5)", "distance_to_the_next_valence_band_eV": 0.0}, "structure": {"cell": {"a": 17.215, "b": 5.626, "c": 7.559, "beta": 91.33}, "sites": [["Sr", "2a", 0, 0, 0], ["Sr", "2b", 0, 0.9401, 0.5], ["Sr", "4c", 0.1621, 0.5464, 0.9722], ["Sr", "4c", 0.1736, 0.5268, 0.4983], ["Sc", "4c", 0.1583, 0.0263, 0.2489], ["Al", "4c", 0.0153, 0.5007, 0.2283], ["Al", "4c", 0.1923, 0.0352, 0.7552], ["O", "2a", 0, 0.4846, 0], ["O", "4c", 0.0549, 0.2225, 0.2779], ["O", "4c", 0.0707, 0.6064, 0.6894], ["O", "4c", 0.0874, 0.7222, 0.2537], ["O", "4c", 0.1401, 0.03, 0.9535], ["O", "4c", 0.1616, 0.0296, 0.5303], ["O", "4c", 0.2383, 0.3012, 0.2278], ["O", "4c", 0.2472, 0.3006, 0.7664]], "relaxed_in": "r²SCAN", "starting_structure": "a guess, made by putting other elements into another crystal's structure, and relaxing or resizing it with learned potentials"}, "ground_state": {"method": "r²SCAN", "program": "dft", "energy_above_hull_meV_per_atom": 0, "magnetic_order": "none"}, "run_times": {"this_property": ["r²SCAN single point with band energies, 5 runs (27 atoms, 24 k-points): from 19 s (bands at 43 k-points) to 51 s (bands at 320 k-points) on 16 vCPUs (AMD EPYC), summing to 3.5 min.", "r²SCAN single point with band energies (27 atoms, 24 k-points, bands at 1 k-point): 21 s on 4 vCPUs (AMD EPYC).", "BoltzTraP2, band interpolation and Boltzmann transport (27 atoms, 11 bands, 533 irreducible k-points): 8 s on 4 vCPUs (AMD EPYC).", "Together these used 58 vCPU-minutes."]}}